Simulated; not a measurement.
{"formula": "Y4SnSb2", "space_group": "I-42d", "property": "Bader charges", "method": {"name": "r²SCAN+rVV10, with Bader's analysis of the density", "program": "our DFT code", "known_error": "In our tests on over 100 crystals, our DFT code's and VASP's mean charges of an element differed by 0.01 e in the median, and by about 0.3 e at most, in perchlorates, where our DFT code's match a calculation with all the electrons."}, "notes": ["A Bader charge is not an oxidation state: in a salt it's usually smaller, and in an alloy it also counts how the atoms share the space.", "Our own script averages the atoms' charges, and gives any maximum of the density on a bond between two like atoms of a non-metal or metalloid to those atoms.", "Electrons between the atoms, as in an electride, count as an atom's unless the density has a maximum there.", "The values leave out spin–orbit coupling."], "caution": "The crystal's structure or ground state is in some doubt; see the notes after the results.", "structure": {"cell": {"a": 9.203, "c": 9.229}, "sites": [["Y", "16e", 0.0713, 0.1789, 0.3025], ["Sn", "4a", 0, 0, 0], ["Sb", "8d", 0.3765, 0.25, 0.125]], "relaxed_in": "r²SCAN+rVV10", "starting_structure": "a guess, made by putting other elements into another crystal's structure, and relaxing or resizing it with learned potentials"}, "values": {"mean_charges_e": {"Y": 1.51, "Sn": -2.12, "Sb": -1.96}, "mean_basin_volumes_Å3": {"Y": 18.1, "Sn": 41.4, "Sb": 40.9}}, "ground_state": {"method": "r²SCAN+rVV10", "program": "our DFT code", "energy_above_hull_meV_per_atom": 45, "magnetic_order": "ferromagnetic"}, "notes_on_the_results": {"notes": ["The remaining notes are on the crystal's structure and ground state.", "DFT often gives a metal weak moments that the real one lacks, so this one's may not be real."]}, "run_times": {"this_property": ["Our DFT code, r²SCAN+rVV10 single point with Bader charges (14 atoms, 256 k-points, spin-polarised): 77 s on 16 vCPUs (AMD EPYC)."]}}